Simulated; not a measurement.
{"formula": "TiP2O7", "space_group": "P2_1/c", "property": "effective masses", "method": {"name": "r²SCAN without spin–orbit coupling or phonons, as the bare bands' conductivity masses, averaged over each edge's carriers at 300 K", "program": "The DFT code and BoltzTraP2 26.3.1"}, "notes": ["A carrier's mass is the harmonic mean over directions.", "The distance to the next band is the least at one k-point, among the states within 0.1 eV of the edge.", "A density-of-states mass gives the effective density of states at 300 K, and can lie under the conductivity mass where a band isn't parabolic.", "The remaining notes are on the crystal's structure and ground state.", "In a wide-gap oxide of Ti, V, Nb, Ta, Mo or W, the gap in r²SCAN is typically 0 to 15% below the measured edge of absorption, by our tests."], "caution": "Some of these results are doubtful; see the notes after them.", "values": {"electron_mass_mₑ": 4.3, "electron_masses_by_direction_mₑ": {"at 6° from a": 2.9, "at 6° from the normal to the ab plane": 5.2, "along b": 6.3}, "electron_density_of_states_mass_mₑ": 3.7, "effective_density_of_conduction_states_at_300_K_per_cm3": 1.8e+20, "conduction_bottom_at": "Γ", "distance_to_the_next_conduction_band_eV": 0.0, "hole_mass_mₑ": 12, "hole_masses_by_direction_mₑ": {"at 2° from a": 4.8, "at 2° from the normal to the ab plane": 48, "along b": "over 50"}, "hole_density_of_states_mass_mₑ": 11, "effective_density_of_valence_states_at_300_K_per_cm3": 9.3e+20, "valence_top_at": "Γ", "distance_to_the_next_valence_band_eV": 0.0}, "structure": {"cell": {"a": 5.065, "b": 12.515, "c": 9.523, "beta": 121.24}, "sites": [["Ti", "4e", 0.1198, 0.1498, 0.3427], ["P", "4e", 0.2905, 0.6917, 0.5635], ["P", "4e", 0.4023, 0.0225, 0.6952], ["O", "4e", 0.0395, 0.6811, 0.385], ["O", "4e", 0.1644, 0.5283, 0.225], ["O", "4e", 0.1849, 0.7416, 0.1583], ["O", "4e", 0.2687, 0.1128, 0.5713], ["O", "4e", 0.3418, 0.573, 0.6337], ["O", "4e", 0.4049, 0.2301, 0.9122], ["O", "4e", 0.4309, 0.0593, 0.3477]], "relaxed_in": "r²SCAN", "starting_structure": "a guess, made by putting other elements into another crystal's structure, and relaxing or resizing it with learned potentials"}, "ground_state": {"method": "r²SCAN", "program": "dft", "energy_above_hull_meV_per_atom": 0, "magnetic_order": "none"}, "notes_on_the_results": {"on_the_method": {"known_error": "We have no test on bands as narrow as its electrons' and holes', whose masses depend strongly on the functional, and whose real carriers often hop as small polarons."}}, "run_times": {"this_property": ["r²SCAN single point with band energies, 5 runs (40 atoms, 24 k-points): from 13 s (bands at 28 k-points) to 71 s (bands at 320 k-points) on 16 vCPUs (AMD EPYC), summing to 3.2 min.", "BoltzTraP2, band interpolation and Boltzmann transport (40 atoms, 21 bands, 249 irreducible k-points): 6 s on 4 vCPUs (AMD EPYC).", "Together these used 52 vCPU-minutes."]}}